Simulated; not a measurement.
{"subject": "Diffusion of the Mo vacancy along the coincidence interface of tetragonal MoSi2(110) with Si-terminated 3C-SiC(111)", "series": ["Vacancies, alone or with a guest, diffusing along the coincidence interface of tetragonal MoSi2(110) with Si-terminated 3C-SiC(111), in which the moving element changes", "Diffusion of the Mo vacancy along interfaces of MoSi2 (C11b), in which the liner or cap changes"], "method": "Plane-wave PAW r²SCAN, at a cutoff of 450 eV, with no spin–orbit coupling, zero-point energy, tunnelling or entropy. The periodic cell has 432 sites and one defect, 15.6 Å from its images. Its size is fixed, as are the atoms at its second interface, 13.5 Å away through the MoSi2 and 10.5 Å on the other side. The perfect crystal's cell has 81 sites, and meshes that are about as dense. The perfect crystal's lowest form was also relaxed in r²SCAN in a cell of 432 sites. That changes its lowest energy by +0.00 eV in r²SCAN, +0.00 eV in PBEsol and +0.00 eV in RPBE, and the segregation energies count from there. The perfect crystal's barriers are still the smaller cell's. A learned potential proposed the defect's forms and the hops between them, some of several atoms at once, from 4.5 Å into the MoSi2, where heights are negative, to 1.0 Å beyond the interface. Any Si site of the SiC in that zone counted as the wire's do. An optimiser of ours then relaxed on r²SCAN's forces the forms that might be lowest, and the forms and saddles of the lowest routes, aiming at 0.03 eV/Å, on 2 k-points and with a Gaussian smearing of 0.25 eV. Those runs had no spin. For some lesser hop it found only a path that stays under the route's top, and no saddle. Hops in which atoms pass from site to site in a ring round the cell, or that take an antisite about half its width from the rest of the defect, were left out. Each relaxed hop was traced from end to end, in steps that move no atom by more than about 1 Å, so a short one may have no points but its ends and its top. No frequencies were calculated. Each energy is a single point on 12 k-points, with a search for lower electronic states, extrapolated from a smearing of 0.15 eV. There the program solves a few k-points and interpolates to the rest, and the search's trials take a coarser mesh. The other methods are such single points on r²SCAN's deciding structures, on 12 k-points, scaled to their own volume of MoSi2: PBEsol (390 eV, lengths × 0.9978) and RPBE (390 eV, lengths × 1.0101). Lengths, charges and moments are r²SCAN's. A route is a chain of hops that carries the defect on without end, at least partly along the named direction, and its migration barrier is its highest point over that defect's lowest form. Either element could hop into the vacancy, making antisites near it (up to three in the search's starts), so the defect is any such group that lacks one Mo atom, and it travels whole. Routes that need a second vacancy are left out. The clean interface has the crystal's composition, and a strongly bound defect may mean that a real one doesn't. Each migration barrier counts from the lowest state in its own cell, so where the interface binds the mover it can have a higher one than the crystal and still carry more.", "known_errors": "In random cases without a gap, a second search, twice as hard and on another potential, changed the easiest direction's value by 0.03 eV on average (2% of the mean value), and by over 0.1 eV in 4 of 32, and the other direction's by 0.02 eV on average (1% of the mean value), and by over 0.1 eV in 3 of 32. In tests, mostly of metals' grain boundaries, a new search in a cell of about twice the area changed the easiest direction's value by 0.15 eV on average (8% of the mean value), and by over 0.1 eV in 7 of 12, and the other direction's by 0.13 eV on average (6% of the mean value), and by over 0.1 eV in 3 of 11. One ordered boundary or interface at 0 K isn't a real one, which is more disordered and has many routes. In MoSi2 and WSi2 a defect's energy can converge slowly with the cell's size. So a weak binding's sign may differ at a lower coverage. ", "lab_check": "This sort missed its lab check, of activation energies along wires' interfaces. Differences between liners or caps were off by 0.39 eV, or 128% of their measured size. Real liners and caps are often amorphous, and ours are crystals.", "clean_interface": {"method": "r²SCAN", "surface_cells_of_wire_and_partner": [4, 9], "angle_between_their_shortest_lattice_vectors_deg": 0.1, "wire_strain_percent": 0, "partner_principal_strains_percent": [-2.0, -2.3], "wire_thickness_A": 13.5, "partner_thickness_A": 10.5, "wire_atoms_in_a_full_layer": 12, "wire_atoms_added_at_the_interface": 0, "wires_outer_layers": [{"atoms": 12, "spacing_from_the_partners_first_layer_A": 2.42}], "pairs_across_the_interface": {"Mo-C": {"shortest_A": 3.04}, "Mo-Si": {"shortest_A": 2.52, "within_3.18_A": {"pairs_per_nm2": 9.9, "mean_A": 2.78}}, "Si-C": {"shortest_A": 3.09}, "Si-Si": {"shortest_A": 2.34, "within_2.66_A": {"pairs_per_nm2": 2.8, "mean_A": 2.4}}}, "work_of_separation_J_m2": 3.28, "work_of_parting_one_layer_within_the_wire_J_m2": 4.05, "found_by": "learned potentials' searches over translations and the number of the wire's formula units, with the lowest forms relaxed in r²SCAN. The orientation and termination were chosen, and the interface was kept sharp."}, "doubts": ["This cell has three times the area of our usual one for this interface, in which a defect can join its own image, so other movers' values in that one aren't strictly comparable."], "in_the_perfect_crystal": [{"defect": "the Mo vacancy", "searched": {"PET-MAD": {"starts": 284, "forms": 222, "paths": 135}, "r²SCAN": {"forms": 8, "paths": 4, "further_tops_looked_at": 9}}, "forms": [{"form": "A", "emptiest_Mo_site_before_it_was_emptied": {"neighbours_A": {"Si": [2.6, 2.6, 2.6, 2.6, 2.6, 2.6, 2.6, 2.6, 2.62, 2.62], "Mo": [3.2, 3.2, 3.2, 3.2]}, "next_atom_beyond_those_A": 4.14, "Voronoi_volume_A3": 13.3}, "nearest_atom_to_that_site_now_A": 2.54, "over_the_lowest_form_eV": {"r²SCAN": 0.0}}, {"form": "B", "antisites": ["Si on Mo, 2.6 Å from the empty site"], "element_of_the_empty_site": "Si", "emptiest_Si_site_before_it_was_emptied": {"neighbours_A": {"Si": [2.58, 2.63, 2.63, 2.63, 2.63, 3.2, 3.2, 3.2, 3.2], "Mo": [2.6, 2.6, 2.6, 2.6, 2.62]}, "next_atom_beyond_those_A": 4.11, "Voronoi_volume_A3": 13.4}, "nearest_atom_to_that_site_now_A": 2.43, "over_the_lowest_form_eV": {"r²SCAN": 2.74}}, {"form": "C", "antisites": ["Si on Mo, 5.2 Å from the empty site"], "element_of_the_empty_site": "Si", "emptiest_Si_site_before_it_was_emptied": {"neighbours_A": {"Si": [2.58, 2.63, 2.63, 2.63, 2.63, 3.2, 3.2, 3.2, 3.2], "Mo": [2.6, 2.6, 2.6, 2.6, 2.62]}, "next_atom_beyond_those_A": 4.11, "Voronoi_volume_A3": 13.4}, "nearest_atom_to_that_site_now_A": 1.96, "over_the_lowest_form_eV": {"r²SCAN": 2.91}}, {"form": "D", "antisites": ["Si on Mo, 4.1 Å from the empty site"], "element_of_the_empty_site": "Si", "emptiest_Si_site_before_it_was_emptied": {"neighbours_A": {"Si": [2.58, 2.63, 2.63, 2.63, 2.63, 3.2, 3.2, 3.2, 3.2], "Mo": [2.6, 2.6, 2.6, 2.6, 2.62]}, "next_atom_beyond_those_A": 4.11, "Voronoi_volume_A3": 13.4}, "nearest_atom_to_that_site_now_A": 2.43, "over_the_lowest_form_eV": {"r²SCAN": 3.08}}, {"form": "E", "antisites": ["Si on Mo, 5.2 Å from the empty site"], "element_of_the_empty_site": "Si", "emptiest_Si_site_before_it_was_emptied": {"neighbours_A": {"Si": [2.58, 2.63, 2.63, 2.63, 2.63, 3.2, 3.2, 3.2, 3.2], "Mo": [2.6, 2.6, 2.6, 2.6, 2.62]}, "next_atom_beyond_those_A": 4.11, "Voronoi_volume_A3": 13.4}, "nearest_atom_to_that_site_now_A": 2.47, "over_the_lowest_form_eV": {"r²SCAN": 3.1}}, {"form": "F", "antisites": ["Si on Mo, 5.2 Å from the empty site"], "element_of_the_empty_site": "Si", "emptiest_Si_site_before_it_was_emptied": {"neighbours_A": {"Si": [2.58, 2.63, 2.63, 2.63, 2.63, 3.2, 3.2, 3.2, 3.2], "Mo": [2.6, 2.6, 2.6, 2.6, 2.62]}, "next_atom_beyond_those_A": 4.11, "Voronoi_volume_A3": 13.4}, "nearest_atom_to_that_site_now_A": 2.29, "over_the_lowest_form_eV": {"r²SCAN": 3.38}}, {"form": "G", "antisites": ["Si on Mo, 3.2 Å from the empty site"], "atoms_between_sites": ["Mo"], "element_of_the_empty_site": "Mo", "emptiest_Mo_site_before_it_was_emptied": {"neighbours_A": {"Si": [2.6, 2.6, 2.6, 2.6, 2.6, 2.6, 2.6, 2.6, 2.62, 2.62], "Mo": [3.2, 3.2, 3.2, 3.2]}, "next_atom_beyond_those_A": 4.14, "Voronoi_volume_A3": 13.3}, "nearest_atom_to_that_site_now_A": 1.99, "over_the_lowest_form_eV": {"r²SCAN": 4.78}}, {"form": "H", "antisites": ["Si on Mo, 2.6 Å from the empty site", "Si on Mo, 2.6 Å from the empty site"], "atoms_between_sites": ["Mo"], "element_of_the_empty_site": "Si", "emptiest_Si_site_before_it_was_emptied": {"neighbours_A": {"Si": [2.58, 2.63, 2.63, 2.63, 2.63, 3.2, 3.2, 3.2, 3.2], "Mo": [2.6, 2.6, 2.6, 2.6, 2.62]}, "next_atom_beyond_those_A": 4.11, "Voronoi_volume_A3": 13.4}, "nearest_atom_to_that_site_now_A": 2.28, "over_the_lowest_form_eV": {"r²SCAN": 5.22}}], "main_hops": [{"hop": 1, "between_forms": ["H", "G"], "atoms_that_move_A": [["Si", 1.85]], "Si_at_the_top": {"neighbours_A": {"Si": [2.39, 2.46, 2.56, 2.6, 2.83, 2.93, 2.97], "Mo": [2.41, 2.78]}, "next_atom_beyond_those_A": 3.01, "Voronoi_volume_A3": 15.1, "Bader_charge_e": -0.02}, "top": "Its higher end, as no barrier was found between the two.", "top_over_its_two_ends_eV": {"r²SCAN": [0.0, 0.44]}, "top_over_the_lowest_form_eV": {"r²SCAN": 5.22}}, {"hop": 2, "between_forms": ["G", "D"], "atoms_that_move_A": [["Si", 2.34], ["Mo", 2.0]], "Si_at_the_top": {"neighbours_A": {"Mo": [2.56, 2.61, 2.62, 2.63, 2.69], "Si": [2.57, 2.58, 2.6, 2.68, 3.08, 3.1, 3.22, 3.31]}, "next_atom_beyond_those_A": 3.98, "Voronoi_volume_A3": 14.5, "Bader_charge_e": -0.09}, "top_over_its_two_ends_eV": {"r²SCAN": [1.12, 2.83]}, "top_over_the_lowest_form_eV": {"r²SCAN": 5.9}}], "lowest_route_in_any_direction": {"hops_in_a_repeat": 4, "repeat_A": 3.2, "highest_hop": 2, "migration_barrier_eV": {"r²SCAN": 5.9, "PBEsol": 5.62, "RPBE": 5.33}}}], "at_the_interface": [{"defect": "the Mo vacancy", "searched": {"PET-MAD": {"starts": 791, "forms": 275, "paths": 753}, "r²SCAN": {"forms": 27, "paths": 20, "further_tops_looked_at": 33}}, "forms": [{"form": "A", "emptiest_Mo_site_before_it_was_emptied": {"height_A": -1.08, "neighbours_A": {"Si": [2.61, 2.62, 2.64, 2.65, 2.66, 2.68, 2.69, 2.69, 2.75, 2.82, 3.25], "C": [3.04], "Mo": [3.24, 3.28]}, "next_atom_beyond_those_A": 3.78, "Voronoi_volume_A3": 14.5}, "nearest_atom_to_that_site_now_A": 2.49, "over_the_lowest_form_eV": {"r²SCAN": 0.0}}, {"form": "B", "emptiest_Mo_site_before_it_was_emptied": {"height_A": -1.27, "neighbours_A": {"Si": [2.51, 2.52, 2.59, 2.6, 2.6, 2.61, 2.62, 2.63, 2.71]}, "next_atom_beyond_those_A": 3.01, "Voronoi_volume_A3": 13.8}, "nearest_atom_to_that_site_now_A": 2.4, "over_the_lowest_form_eV": {"r²SCAN": 0.41}}, {"form": "C", "emptiest_Mo_site_before_it_was_emptied": {"height_A": -1.23, "neighbours_A": {"Si": [2.56, 2.56, 2.57, 2.58, 2.61, 2.62, 2.63, 2.63, 2.7, 2.94], "Mo": [3.16, 3.16]}, "next_atom_beyond_those_A": 3.37, "Voronoi_volume_A3": 13.9}, "nearest_atom_to_that_site_now_A": 2.47, "over_the_lowest_form_eV": {"r²SCAN": 0.44}}, {"form": "D", "antisites": ["Si on Mo, 2.6 Å from the empty site"], "element_of_the_empty_site": "Si", "emptiest_Si_site_before_it_was_emptied": {"height_A": -1.26, "neighbours_A": {"Si": [2.56, 2.58, 2.63, 2.65, 2.72], "Mo": [2.58, 2.58, 2.59, 2.62]}, "next_atom_beyond_those_A": 3.12, "Voronoi_volume_A3": 14.2}, "nearest_atom_to_that_site_now_A": 2.48, "over_the_lowest_form_eV": {"r²SCAN": 0.77}}, {"form": "E", "antisites": ["Si on Mo, 2.6 Å from the empty site"], "element_of_the_empty_site": "Si", "emptiest_Si_site_before_it_was_emptied": {"height_A": -1.27, "neighbours_A": {"Si": [2.52, 2.56, 2.57, 2.62, 2.87, 2.93, 3.14, 3.18], "Mo": [2.58, 2.61, 2.63, 2.63], "C": [3.15]}, "next_atom_beyond_those_A": 3.47, "Voronoi_volume_A3": 14.1}, "nearest_atom_to_that_site_now_A": 2.43, "over_the_lowest_form_eV": {"r²SCAN": 0.82}}, {"form": "F", "antisites": ["Si on Mo, 2.6 Å from the empty site"], "element_of_the_empty_site": "Si", "emptiest_Si_site_before_it_was_emptied": {"height_A": -1.27, "neighbours_A": {"Si": [2.52, 2.56, 2.57, 2.62, 2.87, 2.93, 3.14, 3.18], "Mo": [2.58, 2.61, 2.63, 2.63], "C": [3.15]}, "next_atom_beyond_those_A": 3.47, "Voronoi_volume_A3": 14.1}, "nearest_atom_to_that_site_now_A": 2.36, "over_the_lowest_form_eV": {"r²SCAN": 0.83}}, {"form": "G", "antisites": ["Si on Mo, 2.6 Å from the empty site"], "element_of_the_empty_site": "Si", "emptiest_Si_site_before_it_was_emptied": {"height_A": -1.27, "neighbours_A": {"Si": [2.55, 2.57, 2.57, 2.58, 2.91, 2.93, 3.14, 3.17, 3.3], "Mo": [2.58, 2.59, 2.6, 2.61], "C": [3.09]}, "next_atom_beyond_those_A": 3.93, "Voronoi_volume_A3": 13.9}, "nearest_atom_to_that_site_now_A": 2.01, "over_the_lowest_form_eV": {"r²SCAN": 0.91}}, {"form": "H", "antisites": ["Si on Mo, 2.6 Å from the empty site"], "element_of_the_empty_site": "Si", "emptiest_Si_site_before_it_was_emptied": {"height_A": -1.15, "neighbours_A": {"Si": [2.57, 2.62, 2.63, 2.67, 2.7, 2.93], "Mo": [2.57, 2.62, 2.65, 2.65]}, "next_atom_beyond_those_A": 3.21, "Voronoi_volume_A3": 14.2}, "nearest_atom_to_that_site_now_A": 2.12, "over_the_lowest_form_eV": {"r²SCAN": 1.04}}, {"form": "I", "antisites": ["Si on Mo, 4.6 Å from the empty site"], "atoms_between_sites": ["Mo"], "element_of_the_empty_site": "Mo", "emptiest_Mo_site_before_it_was_emptied": {"height_A": -1.08, "neighbours_A": {"Si": [2.61, 2.62, 2.64, 2.65, 2.66, 2.68, 2.69, 2.69, 2.75, 2.82, 3.25], "C": [3.04], "Mo": [3.24, 3.28]}, "next_atom_beyond_those_A": 3.78, "Voronoi_volume_A3": 14.5}, "nearest_atom_to_that_site_now_A": 2.35, "over_the_lowest_form_eV": {"r²SCAN": 2.0}}, {"form": "J", "antisites": ["Mo on Si, 2.6 Å from the empty site", "Si on Mo, 4.5 Å from the empty site"], "element_of_the_empty_site": "Mo", "emptiest_Mo_site_before_it_was_emptied": {"height_A": -1.08, "neighbours_A": {"Si": [2.61, 2.62, 2.64, 2.65, 2.66, 2.68, 2.69, 2.69, 2.75, 2.82, 3.25], "C": [3.04], "Mo": [3.24, 3.28]}, "next_atom_beyond_those_A": 3.78, "Voronoi_volume_A3": 14.5}, "nearest_atom_to_that_site_now_A": 2.15, "over_the_lowest_form_eV": {"r²SCAN": 2.09}}, {"form": "K", "antisites": ["Mo on Si, 2.6 Å from the empty site", "Si on Mo, 4.5 Å from the empty site"], "element_of_the_empty_site": "Mo", "emptiest_Mo_site_before_it_was_emptied": {"height_A": -1.23, "neighbours_A": {"Si": [2.56, 2.56, 2.57, 2.58, 2.61, 2.62, 2.63, 2.63, 2.7, 2.94], "Mo": [3.16, 3.16]}, "next_atom_beyond_those_A": 3.37, "Voronoi_volume_A3": 13.9}, "nearest_atom_to_that_site_now_A": 2.24, "over_the_lowest_form_eV": {"r²SCAN": 2.2}}, {"form": "L", "emptiest_Mo_site_before_it_was_emptied": {"height_A": -1.08, "neighbours_A": {"Si": [2.61, 2.62, 2.64, 2.65, 2.66, 2.68, 2.69, 2.69, 2.75, 2.82, 3.25], "C": [3.04], "Mo": [3.24, 3.28]}, "next_atom_beyond_those_A": 3.78, "Voronoi_volume_A3": 14.5}, "nearest_atom_to_that_site_now_A": 1.92, "host_atoms_well_off_their_sites": 2, "over_the_lowest_form_eV": {"r²SCAN": 2.82}}], "main_hops": [{"hop": 1, "between_forms": ["K", "J"], "atoms_that_move_A": [["Si", 2.31], ["Si", 2.23]], "Si_at_the_top": {"height_A": -1.36, "neighbours_A": {"Si": [2.38, 2.48, 2.53], "Mo": [2.49, 2.56]}, "next_atom_beyond_those_A": 2.99, "Voronoi_volume_A3": 16.7, "Bader_charge_e": -0.2, "moment_muB": 0.0}, "top_over_its_two_ends_eV": {"r²SCAN": [1.03, 1.13]}, "top_over_the_lowest_form_eV": {"r²SCAN": 3.23}}, {"hop": 2, "between_forms": ["L", "A"], "atoms_that_move_A": [["Mo", 1.85], ["Si", 1.03]], "Mo_at_the_top": {"height_A": -0.82, "neighbours_A": {"Si": [2.33, 2.41, 2.45, 2.46]}, "next_atom_beyond_those_A": 2.76, "Voronoi_volume_A3": 16.1}, "top_over_its_two_ends_eV": {"r²SCAN": [0.56, 3.38]}, "top_over_the_lowest_form_eV": {"r²SCAN": 3.38}}, {"hop": 3, "between_forms": ["C", "I"], "atoms_that_move_A": [["Mo", 2.82], ["Si", 2.69]], "Mo_at_the_top": {"height_A": -1.43, "neighbours_A": {"Si": [2.31, 2.49, 2.6, 2.61, 2.8, 2.89], "Mo": [2.61, 2.68]}, "next_atom_beyond_those_A": 3.33, "Voronoi_volume_A3": 16.4, "Bader_charge_e": 0.19}, "top_over_its_two_ends_eV": {"r²SCAN": [3.22, 1.66]}, "top_over_the_lowest_form_eV": {"r²SCAN": 3.66}}, {"hop": 4, "between_forms": ["A", "K"], "atoms_that_move_A": [["Si", 3.07], ["Mo", 2.91]], "Si_at_the_top": {"height_A": -1.36, "neighbours_A": {"Si": [2.43, 2.46, 2.54, 2.81, 2.83], "Mo": [2.72, 2.73]}, "next_atom_beyond_those_A": 3.23, "Voronoi_volume_A3": 16.6, "Bader_charge_e": -0.26}, "top_over_its_two_ends_eV": {"r²SCAN": [3.71, 1.52]}, "top_over_the_lowest_form_eV": {"r²SCAN": 3.71}}], "lowest_route_along_[-111]": {"hops_in_a_repeat": 9, "repeat_A": {"[-111]": 4.54, "the normal to [-111]": 7.84}, "highest_hop": 4, "migration_barrier_eV": {"r²SCAN": 3.71, "PBEsol": 3.71, "RPBE": 3.39}}, "lowest_route_along_the_normal_to_[-111]": {"hops_in_a_repeat": 9, "repeat_A": {"[-111]": 4.54, "the normal to [-111]": 7.84}, "highest_hop": 4, "migration_barrier_eV": {"r²SCAN": 3.71, "PBEsol": 3.71, "RPBE": 3.39}}}], "result": {"in the perfect crystal": {"migration_barrier_eV": {"r²SCAN": 5.9, "PBEsol": 5.62, "RPBE": 5.33}}, "along [-111]": {"migration_barrier_eV": {"r²SCAN": 3.71, "PBEsol": 3.71, "RPBE": 3.39}}, "along the normal to [-111]": {"migration_barrier_eV": {"r²SCAN": 3.71, "PBEsol": 3.71, "RPBE": 3.39}}, "segregation_energy_eV_negative_if_bound": {"r²SCAN": -1.65, "PBEsol": -1.34, "RPBE": -1.42}, "easiest_top_over_the_lowest_state_in_the_perfect_crystal_eV": {"r²SCAN": 2.07, "PBEsol": 2.37, "RPBE": 1.98}, "easiest_direction_less_the_perfect_crystal_eV": {"r²SCAN": -2.19, "PBEsol": -1.92, "RPBE": -1.94}, "agreement": "The methods agree on the sign. In r²SCAN, PBEsol and RPBE the migration barrier is lower along the interface. They span 0.27 eV, or 12% of the largest.", "with_the_segregation_energy_counted": {"about": "That difference plus the segregation energy is the change in the activation energy of the flux that this defect carries, while it's dilute and in equilibrium with the perfect crystal. A strongly bound one soon fills its sites, and then gains less. Another defect may carry more.", "easiest_direction_less_the_perfect_crystal_eV": {"r²SCAN": -3.84, "PBEsol": -3.26, "RPBE": -3.35}, "agreement": "The methods agree on the sign. In r²SCAN, PBEsol and RPBE that flux has a lower activation energy along the interface. They span 0.58 eV, or 15% of the largest."}, "log10_rates": {"about": "The common logarithm of (kT/h) exp(−E/kT), per second, with that migration barrier as E. The prefactor is assumed, and entropies and correlation are left out, so it may be off by a few powers of ten. It's for a defect that is already there.", "at_100_C": {"easiest direction": {"r²SCAN": -37.2, "PBEsol": -37.2, "RPBE": -32.9, "spread": 4.3}, "perfect crystal": {"r²SCAN": -66.8, "PBEsol": -63.0, "RPBE": -59.1, "spread": 7.7}}, "at_400_C": {"easiest direction": {"r²SCAN": -14.6, "PBEsol": -14.6, "RPBE": -12.2, "spread": 2.4}, "perfect crystal": {"r²SCAN": -31.0, "PBEsol": -28.9, "RPBE": -26.8, "spread": 4.2}}}}, "structures": {"of": "the Mo vacancy, at the interface, relaxed in r²SCAN", "cell_A": [[-13.5736, 7.8367, 0.0], [-13.5306, -7.8367, 0.0], [-0.4958, 0.0552, 24.0466]], "interface_at_z_A": 12.02, "symbols": "Si Si Si Si Si Si Si Si Si Si Si Si Si Si Si Si Si C C C C C C C C C Si Si Si Si Si Si Si Si Si Si Si Si Si Si Si Si Si C C C C C C C C C Si Si Si Si Si Si Si Si Si Si Si Si Si Si Si Si Si C C C C C C C C C Mo Mo Mo Mo Mo Mo Mo Mo Mo Mo Mo Mo Si Si Si Si Si Si Si Si Si Si Si Si Si Si Si Si Si Si Si Si Si Si Si Si Si Si Si Si Si Si Si Si Si Si Si Si Si Si Si Si Si Si Si Si Si Si Si Si Si C C C C C C C C C Si Si Si Si Si Si Si Si Si C C C C C C C C C Si Si Si Si Si Si Si Si Si C C C C C C C C C Si Si Si Si Si Si Si Si Si Si Si Si Si Si Si Si Si Si Si Si Si Si Si Si Si Si Si Si Si Si Si Si Si Si Si Si Si Si Si Si Si Si Si Si Si Si Si Si Si C C C C C C C C C Si Si Si Si Si Si Si Si Si C C C C C C C C C Si Si Si Si Si Si Si Si Si C C C C C C C C C Si Si Si Si Si Si Si Si Si Si Si Si Si Si Si Si Si Si Si Si Si Si Si Si Si Si Si Si Si Si Si Si Si Si Si Si Si Si Si Si Si Si Si Si Si Si Si Si Si C C C C C C C C C Si Si Si Si Si Si Si Si Si C C C C C C C C C Si Si Si Si Si Si Si Si Si C C C C C C C C C Mo Mo Mo Mo Mo Mo Mo Mo Mo Mo Mo Mo Mo Mo Mo Mo Mo Mo Mo Mo Mo Mo Mo Mo Mo Mo Mo Mo Mo Mo Mo Mo Mo Mo Mo Mo Mo Mo Mo Mo Mo Mo Mo Mo Mo Mo Mo Mo Mo Mo Mo Mo Mo Mo Mo Mo Mo Mo Mo", "lowest_form_A": [[-15.19, 1.68, 23.28], [-8.49, 2.96, 23.5], [-10.74, 1.66, 23.64], [-12.93, 2.99, 23.62], [-13.0, 5.56, 23.64], [-6.16, 6.91, 23.2], [-8.43, 5.6, 23.67], [-10.75, 6.86, 23.5], [-13.62, 2.6, 20.82], [-10.59, 7.83, 20.81], [-12.12, 5.2, 20.93], [-16.61, 2.62, 20.82], [-13.59, 7.85, 20.84], [-15.13, 5.21, 20.77], [-10.61, 2.6, 20.94], [-7.61, 7.82, 20.77], [-9.1, 5.22, 20.91], [-15.13, 1.72, 21.39], [-12.09, 6.99, 21.56], [-13.68, 4.33, 21.5], [-9.05, 1.74, 21.56], [-6.08, 6.96, 21.32], [-7.55, 4.35, 21.49], [-12.15, 1.68, 21.5], [-9.08, 6.99, 21.49], [-10.61, 4.34, 21.49], [-6.16, 1.68, 23.28], [0.54, 2.96, 23.5], [-1.71, 1.66, 23.64], [-3.9, 2.99, 23.62], [-3.96, 5.56, 23.64], [2.87, 6.91, 23.2], [0.6, 5.6, 23.67], [-1.72, 6.86, 23.5], [-4.59, 2.6, 20.82], [-1.56, 7.83, 20.81], [-3.08, 5.2, 20.93], [-7.57, 2.62, 20.82], [-4.56, 7.85, 20.84], [-6.1, 5.21, 20.77], [-1.58, 2.6, 20.94], [1.43, 7.82, 20.77], [-0.07, 5.22, 20.91], [-6.09, 1.72, 21.39], [-3.06, 6.99, 21.56], [-4.65, 4.33, 21.5], [-0.01, 1.74, 21.56], [2.95, 6.96, 21.32], [1.49, 4.35, 21.49], [-3.12, 1.68, 21.5], [-0.04, 6.99, 21.49], [-1.58, 4.34, 21.49], [2.88, 1.68, 23.28], [9.58, 2.96, 23.5], [7.33, 1.66, 23.64], [5.14, 2.99, 23.62], [5.07, 5.56, 23.64], [11.91, 6.91, 23.2], [9.64, 5.6, 23.67], [7.32, 6.86, 23.5], [4.45, 2.6, 20.82], [7.48, 7.83, 20.81], [5.95, 5.2, 20.93], [1.46, 2.62, 20.82], [4.48, 7.85, 20.84], [2.94, 5.21, 20.77], [7.46, 2.6, 20.94], [10.46, 7.82, 20.77], [8.96, 5.22, 20.91], [2.94, 1.72, 21.39], [5.98, 6.99, 21.56], [4.38, 4.33, 21.5], [9.02, 1.74, 21.56], [11.99, 6.96, 21.32], [10.52, 4.35, 21.49], [5.92, 1.68, 21.5], [8.99, 6.99, 21.49], [7.46, 4.34, 21.49], [-17.47, 0.37, 23.58], [-12.94, 0.35, 23.55], [-15.23, 4.3, 23.55], [-10.69, 4.29, 23.73], [-8.43, 0.37, 23.58], [-3.91, 0.35, 23.55], [-6.2, 4.3, 23.55], [-1.66, 4.29, 23.73], [0.6, 0.37, 23.58], [5.13, 0.35, 23.55], [2.84, 4.3, 23.55], [7.38, 4.29, 23.73], [-9.08, 7.51, 1.74], [-15.86, 0.95, 1.71], [-13.58, 7.5, 1.71], [-11.34, 0.93, 1.77], [-11.33, 3.57, 1.83], [-13.63, 4.88, 1.77], [-15.83, 3.57, 1.74], [-9.08, 4.88, 1.83], [-7.93, 5.54, 4.03], [-10.22, 6.83, 4.04], [-12.46, 5.53, 4.04], [-5.71, 6.83, 4.04], [-10.19, 1.61, 4.04], [-12.48, 2.9, 4.03], [-14.71, 1.61, 4.02], [-7.96, 2.91, 4.05], [-15.85, 3.57, 6.31], [-9.08, 4.86, 6.33], [-11.32, 3.56, 6.32], [-13.61, 4.86, 6.3], [-13.59, 7.48, 6.3], [-11.33, 0.95, 6.32], [-9.07, 7.48, 6.29], [-15.86, 0.94, 6.29], [-14.74, 1.6, 8.51], [-7.98, 2.89, 8.64], [-10.16, 1.63, 8.68], [-12.46, 2.92, 8.55], [-12.46, 5.53, 8.59], [-5.71, 6.82, 8.59], [-7.94, 5.52, 8.62], [-10.22, 6.83, 8.56], [-9.07, 7.52, 10.74], [-15.81, 0.93, 10.76], [-13.59, 7.42, 10.9], [-11.47, 0.89, 10.77], [-11.24, 3.41, 10.96], [-13.55, 4.83, 10.77], [-15.8, 3.56, 10.87], [-9.09, 5.01, 10.95], [-9.11, 5.17, 13.3], [-10.63, 2.71, 13.23], [-7.57, 7.8, 13.2], [-12.06, 5.28, 13.22], [-13.62, 2.58, 13.12], [-10.68, 7.76, 13.21], [-15.16, 5.24, 13.19], [-16.65, 2.63, 13.26], [-13.61, 7.86, 13.33], [-10.62, 4.38, 13.99], [-12.1, 1.73, 13.85], [-9.11, 6.96, 13.84], [-13.61, 4.35, 13.8], [-15.14, 1.7, 13.81], [-12.15, 6.98, 13.98], [-7.58, 4.37, 13.95], [-9.1, 1.79, 13.81], [-6.08, 6.98, 13.93], [-9.11, 6.96, 15.76], [-10.61, 4.36, 15.83], [-12.09, 1.74, 15.75], [-12.12, 6.97, 15.84], [-13.61, 4.35, 15.73], [-15.12, 1.73, 15.73], [-6.08, 6.97, 15.81], [-7.59, 4.35, 15.8], [-9.09, 1.76, 15.76], [-10.61, 6.1, 16.46], [-12.11, 3.48, 16.43], [-13.61, 0.87, 16.38], [-13.62, 6.08, 16.43], [-15.11, 3.46, 16.38], [-16.61, 0.88, 16.44], [-7.6, 6.1, 16.41], [-9.1, 3.48, 16.45], [-10.58, 0.88, 16.41], [-13.61, 0.87, 18.27], [-10.61, 6.08, 18.35], [-12.11, 3.48, 18.33], [-16.61, 0.87, 18.31], [-13.62, 6.08, 18.32], [-15.11, 3.47, 18.28], [-10.58, 0.87, 18.3], [-7.61, 6.09, 18.3], [-9.11, 3.48, 18.34], [-10.61, 7.82, 18.94], [-12.13, 5.22, 19.0], [-13.61, 2.6, 18.94], [-13.61, 7.84, 18.95], [-15.13, 5.21, 18.9], [-16.63, 2.62, 18.94], [-7.61, 7.83, 18.9], [-9.1, 5.22, 18.99], [-10.61, 2.59, 19.0], [-0.04, 7.51, 1.74], [-6.83, 0.95, 1.71], [-4.55, 7.5, 1.71], [-2.31, 0.93, 1.77], [-2.3, 3.57, 1.83], [-4.6, 4.88, 1.77], [-6.8, 3.57, 1.74], [-0.05, 4.88, 1.83], [1.1, 5.54, 4.03], [-1.19, 6.83, 4.03], [-3.43, 5.53, 4.03], [3.33, 6.83, 4.04], [-1.15, 1.61, 4.03], [-3.45, 2.9, 4.03], [-5.68, 1.61, 4.01], [1.08, 2.91, 4.04], [-6.82, 3.57, 6.33], [-0.05, 4.86, 6.32], [-2.28, 3.57, 6.31], [-4.58, 4.86, 6.3], [-4.56, 7.48, 6.3], [-2.29, 0.94, 6.29], [-0.04, 7.48, 6.28], [-6.83, 0.95, 6.29], [-5.68, 1.61, 8.49], [1.07, 2.89, 8.64], [-1.13, 1.61, 8.58], [-3.41, 2.9, 8.53], [-3.43, 5.53, 8.58], [3.33, 6.82, 8.59], [1.1, 5.52, 8.61], [-1.18, 6.82, 8.55], [-0.06, 7.5, 10.75], [-6.61, 0.84, 10.7], [-4.55, 7.43, 10.91], [-2.32, 0.94, 10.74], [-2.32, 3.56, 10.88], [-4.56, 4.86, 10.76], [-6.76, 3.52, 11.0], [-0.03, 4.89, 10.98], [-0.06, 5.18, 13.3], [-1.54, 2.66, 13.28], [1.46, 7.8, 13.22], [-3.02, 5.27, 13.22], [-4.57, 2.58, 13.13], [-1.64, 7.75, 13.2], [-6.12, 5.26, 13.2], [-7.56, 2.67, 13.24], [-4.58, 7.86, 13.33], [-1.57, 4.36, 13.97], [-3.04, 1.72, 13.84], [-0.08, 6.95, 13.85], [-4.57, 4.36, 13.8], [-6.08, 1.72, 13.83], [-3.11, 6.97, 13.98], [1.46, 4.35, 13.94], [-0.06, 1.76, 13.96], [2.96, 6.98, 13.92], [-0.07, 6.96, 15.77], [-1.57, 4.35, 15.83], [-3.05, 1.74, 15.76], [-3.09, 6.97, 15.84], [-4.57, 4.35, 15.73], [-6.08, 1.73, 15.73], [2.95, 6.97, 15.8], [1.45, 4.35, 15.8], [-0.05, 1.75, 15.84], [-1.57, 6.09, 16.45], [-3.08, 3.48, 16.43], [-4.57, 0.87, 16.38], [-4.59, 6.08, 16.44], [-6.07, 3.47, 16.39], [-7.58, 0.88, 16.4], [1.43, 6.09, 16.41], [-0.06, 3.49, 16.47], [-1.56, 0.87, 16.44], [-4.57, 0.87, 18.28], [-1.57, 6.08, 18.34], [-3.07, 3.48, 18.34], [-7.58, 0.88, 18.29], [-4.58, 6.09, 18.32], [-6.08, 3.47, 18.28], [-1.56, 0.87, 18.32], [1.43, 6.09, 18.29], [-0.07, 3.48, 18.36], [-1.58, 7.82, 18.94], [-3.09, 5.22, 19.0], [-4.58, 2.6, 18.93], [-4.57, 7.84, 18.95], [-6.1, 5.21, 18.9], [-7.59, 2.61, 18.94], [1.43, 7.83, 18.89], [-0.06, 5.23, 19.0], [-1.57, 2.59, 19.01], [8.99, 7.51, 1.74], [2.21, 0.95, 1.71], [4.48, 7.5, 1.71], [6.72, 0.93, 1.77], [6.74, 3.57, 1.83], [4.44, 4.88, 1.77], [2.24, 3.57, 1.74], [8.99, 4.88, 1.83], [10.14, 5.54, 4.03], [7.84, 6.83, 4.03], [5.61, 5.54, 4.04], [12.37, 6.83, 4.04], [7.88, 1.61, 4.04], [5.59, 2.9, 4.03], [3.36, 1.61, 4.02], [10.12, 2.91, 4.04], [2.22, 3.57, 6.31], [8.98, 4.86, 6.32], [6.75, 3.58, 6.32], [4.46, 4.86, 6.3], [4.47, 7.5, 6.31], [6.74, 0.95, 6.3], [9.0, 7.48, 6.28], [2.21, 0.94, 6.29], [3.34, 1.61, 8.51], [10.1, 2.89, 8.64], [7.89, 1.61, 8.59], [5.62, 2.92, 8.54], [5.61, 5.53, 8.59], [12.37, 6.81, 8.58], [10.14, 5.52, 8.61], [7.86, 6.82, 8.56], [9.05, 7.48, 10.75], [2.27, 0.92, 10.76], [4.46, 7.52, 10.9], [6.69, 0.94, 10.76], [6.7, 3.57, 10.88], [4.47, 4.89, 10.76], [2.27, 3.56, 10.87], [9.0, 4.89, 10.98], [8.97, 5.18, 13.3], [7.5, 2.66, 13.28], [10.49, 7.79, 13.2], [6.01, 5.26, 13.23], [4.46, 2.58, 13.13], [7.4, 7.78, 13.21], [2.91, 5.24, 13.2], [1.42, 2.63, 13.26], [4.45, 7.85, 13.26], [7.46, 4.36, 13.98], [5.99, 1.73, 13.84], [8.96, 6.96, 13.84], [4.46, 4.35, 13.8], [2.94, 1.71, 13.81], [5.92, 6.97, 13.96], [10.49, 4.35, 13.94], [8.98, 1.76, 13.96], [11.99, 6.97, 13.92], [8.96, 6.96, 15.76], [7.46, 4.35, 15.83], [5.98, 1.74, 15.76], [5.95, 6.97, 15.82], [4.46, 4.35, 15.73], [2.95, 1.73, 15.73], [11.98, 6.97, 15.81], [10.48, 4.34, 15.8], [8.98, 1.75, 15.84], [7.46, 6.1, 16.45], [5.96, 3.48, 16.43], [4.46, 0.87, 16.38], [4.45, 6.08, 16.43], [2.96, 3.46, 16.39], [1.46, 0.88, 16.44], [10.46, 6.09, 16.41], [8.97, 3.49, 16.47], [7.48, 0.88, 16.44], [4.46, 0.87, 18.27], [7.46, 6.08, 18.34], [5.96, 3.48, 18.34], [1.46, 0.88, 18.31], [4.45, 6.09, 18.31], [2.96, 3.47, 18.28], [7.48, 0.87, 18.32], [10.46, 6.09, 18.3], [8.96, 3.48, 18.36], [7.45, 7.83, 18.93], [5.94, 5.22, 19.0], [4.46, 2.6, 18.93], [4.46, 7.84, 18.94], [2.94, 5.21, 18.9], [1.44, 2.62, 18.94], [10.46, 7.83, 18.9], [8.97, 5.23, 18.99], [7.46, 2.59, 19.01], [-11.34, 6.18, 1.81], [-6.82, 6.18, 1.81], [-13.6, 2.26, 1.78], [-9.07, 2.26, 1.81], [-10.21, 4.22, 4.07], [-14.73, 4.22, 4.04], [-12.46, 0.3, 4.05], [-16.97, 0.3, 4.04], [-9.07, 2.26, 6.31], [-13.59, 2.25, 6.28], [-6.82, 6.17, 6.3], [-11.34, 6.17, 6.32], [-16.99, 0.29, 8.57], [-12.45, 0.29, 8.52], [-14.74, 4.21, 8.53], [-10.2, 4.21, 8.63], [-11.36, 6.2, 10.79], [-6.79, 6.17, 10.76], [-13.62, 2.26, 10.62], [-2.31, 6.18, 1.81], [2.22, 6.19, 1.81], [-4.56, 2.26, 1.78], [-0.04, 2.26, 1.81], [-1.17, 4.22, 4.07], [-5.69, 4.22, 4.05], [-3.42, 0.3, 4.04], [-7.94, 0.3, 4.05], [-0.04, 2.26, 6.31], [-4.55, 2.26, 6.28], [2.21, 6.18, 6.3], [-2.31, 6.17, 6.31], [-7.95, 0.3, 8.59], [-3.4, 0.29, 8.51], [-5.73, 4.19, 8.57], [-1.16, 4.21, 8.61], [-2.31, 6.18, 10.79], [2.22, 6.16, 10.76], [-4.53, 2.26, 10.62], [-0.01, 2.2, 10.94], [6.73, 6.18, 1.81], [11.25, 6.18, 1.81], [4.47, 2.26, 1.78], [9.0, 2.26, 1.81], [7.86, 4.22, 4.07], [3.34, 4.22, 4.05], [5.61, 0.3, 4.04], [1.1, 0.3, 4.05], [9.0, 2.26, 6.31], [4.48, 2.26, 6.29], [11.24, 6.18, 6.29], [6.72, 6.18, 6.32], [1.08, 0.3, 8.56], [5.63, 0.3, 8.52], [3.33, 4.21, 8.53], [7.88, 4.21, 8.61], [6.72, 6.19, 10.8], [11.27, 6.17, 10.75], [4.49, 2.28, 10.62], [9.01, 2.21, 10.95]], "top_of_the_easiest_route_A": [[-15.19, 1.68, 23.28], [-8.49, 2.96, 23.5], [-10.74, 1.66, 23.64], [-12.93, 2.99, 23.62], [-13.0, 5.56, 23.64], [-6.16, 6.91, 23.2], [-8.43, 5.6, 23.67], [-10.75, 6.86, 23.5], [-13.62, 2.6, 20.82], [-10.59, 7.83, 20.81], [-12.12, 5.2, 20.93], [-16.61, 2.62, 20.82], [-13.59, 7.85, 20.84], [-15.13, 5.21, 20.77], [-10.61, 2.6, 20.94], [-7.61, 7.82, 20.77], [-9.1, 5.22, 20.91], [-15.13, 1.72, 21.39], [-12.09, 6.99, 21.56], [-13.68, 4.33, 21.5], [-9.05, 1.74, 21.56], [-6.08, 6.96, 21.32], [-7.55, 4.35, 21.49], [-12.15, 1.68, 21.5], [-9.08, 6.99, 21.49], [-10.61, 4.34, 21.49], [-6.16, 1.68, 23.28], [0.54, 2.96, 23.5], [-1.71, 1.66, 23.64], [-3.9, 2.99, 23.62], [-3.96, 5.56, 23.64], [2.87, 6.91, 23.2], [0.6, 5.6, 23.67], [-1.72, 6.86, 23.5], [-4.59, 2.6, 20.82], [-1.56, 7.83, 20.81], [-3.08, 5.2, 20.93], [-7.57, 2.62, 20.82], [-4.56, 7.85, 20.84], [-6.1, 5.21, 20.77], [-1.58, 2.6, 20.94], [1.43, 7.82, 20.77], [-0.07, 5.22, 20.91], [-6.09, 1.72, 21.39], [-3.06, 6.99, 21.56], [-4.65, 4.33, 21.5], [-0.01, 1.74, 21.56], [2.95, 6.96, 21.32], [1.49, 4.35, 21.49], [-3.12, 1.68, 21.5], [-0.04, 6.99, 21.49], [-1.58, 4.34, 21.49], [2.88, 1.68, 23.28], [9.58, 2.96, 23.5], [7.33, 1.66, 23.64], [5.14, 2.99, 23.62], [5.07, 5.56, 23.64], [11.91, 6.91, 23.2], [9.64, 5.6, 23.67], [7.32, 6.86, 23.5], [4.45, 2.6, 20.82], [7.48, 7.83, 20.81], [5.95, 5.2, 20.93], [1.46, 2.62, 20.82], [4.48, 7.85, 20.84], [2.94, 5.21, 20.77], [7.46, 2.6, 20.94], [10.46, 7.82, 20.77], [8.96, 5.22, 20.91], [2.94, 1.72, 21.39], [5.98, 6.99, 21.56], [4.38, 4.33, 21.5], [9.02, 1.74, 21.56], [11.99, 6.96, 21.32], [10.52, 4.35, 21.49], [5.92, 1.68, 21.5], [8.99, 6.99, 21.49], [7.46, 4.34, 21.49], [-17.47, 0.37, 23.58], [-12.94, 0.35, 23.55], [-15.23, 4.3, 23.55], [-10.69, 4.29, 23.73], [-8.43, 0.37, 23.58], [-3.91, 0.35, 23.55], [-6.2, 4.3, 23.55], [-1.66, 4.29, 23.73], [0.6, 0.37, 23.58], [5.13, 0.35, 23.55], [2.84, 4.3, 23.55], [7.38, 4.29, 23.73], [-9.09, 7.53, 1.73], [-15.87, 0.97, 1.7], [-13.59, 7.52, 1.71], [-11.35, 0.95, 1.76], [-11.34, 3.59, 1.83], [-13.64, 4.9, 1.77], [-15.84, 3.59, 1.74], [-9.09, 4.9, 1.82], [-7.94, 5.58, 4.02], [-10.24, 6.86, 4.03], [-12.47, 5.57, 4.03], [-5.72, 6.87, 4.03], [-10.2, 1.65, 4.02], [-12.5, 2.94, 4.02], [-14.72, 1.65, 4.01], [-7.97, 2.95, 4.02], [-15.86, 3.62, 6.31], [-9.1, 4.92, 6.31], [-11.34, 3.62, 6.3], [-13.63, 4.91, 6.3], [-13.61, 7.54, 6.3], [-11.35, 1.0, 6.27], [-9.09, 7.54, 6.29], [-15.88, 1.0, 6.28], [-14.74, 1.66, 8.5], [-7.98, 3.04, 8.52], [-10.22, 1.69, 8.53], [-12.48, 3.0, 8.54], [-12.48, 5.6, 8.58], [-5.73, 6.9, 8.58], [-7.96, 5.6, 8.6], [-10.25, 6.9, 8.56], [-9.12, 7.61, 10.75], [-15.84, 1.01, 10.76], [-13.59, 7.56, 11.04], [-11.49, 0.94, 10.78], [-11.28, 3.54, 10.97], [-13.54, 4.89, 10.76], [-15.79, 3.6, 10.83], [-9.13, 5.13, 10.94], [-9.11, 5.15, 13.29], [-10.62, 2.67, 13.23], [-7.57, 7.76, 13.21], [-12.05, 5.25, 13.24], [-13.62, 2.56, 13.13], [-10.68, 7.7, 13.22], [-15.14, 5.22, 13.22], [-16.68, 2.58, 13.26], [-13.61, 7.79, 13.38], [-10.6, 4.34, 13.99], [-12.09, 1.7, 13.84], [-9.1, 6.92, 13.86], [-13.6, 4.32, 13.82], [-15.14, 1.68, 13.8], [-12.13, 6.92, 14.03], [-7.58, 4.3, 13.89], [-9.1, 1.7, 13.8], [-6.08, 6.94, 13.94], [-9.11, 6.93, 15.77], [-10.6, 4.33, 15.84], [-12.09, 1.71, 15.75], [-12.11, 6.93, 15.87], [-13.6, 4.33, 15.74], [-15.12, 1.7, 15.72], [-6.08, 6.94, 15.82], [-7.58, 4.31, 15.79], [-9.09, 1.71, 15.76], [-10.59, 6.06, 16.48], [-12.1, 3.45, 16.43], [-13.6, 0.84, 16.38], [-13.62, 6.05, 16.46], [-15.1, 3.44, 16.38], [-16.6, 0.85, 16.44], [-7.6, 6.06, 16.4], [-9.09, 3.44, 16.44], [-10.58, 0.84, 16.41], [-13.6, 0.85, 18.27], [-10.6, 6.06, 18.36], [-12.1, 3.46, 18.34], [-16.6, 0.86, 18.32], [-13.61, 6.07, 18.33], [-15.11, 3.45, 18.28], [-10.58, 0.85, 18.3], [-7.6, 6.06, 18.3], [-9.1, 3.46, 18.34], [-10.6, 7.81, 18.94], [-12.12, 5.2, 19.01], [-13.61, 2.59, 18.93], [-13.6, 7.82, 18.95], [-15.13, 5.19, 18.9], [-16.62, 2.6, 18.95], [-7.61, 7.81, 18.9], [-9.09, 5.2, 18.99], [-10.6, 2.57, 19.0], [-0.05, 7.53, 1.73], [-6.83, 0.97, 1.7], [-4.56, 7.52, 1.71], [-2.32, 0.94, 1.77], [-2.3, 3.59, 1.82], [-4.61, 4.9, 1.76], [-6.8, 3.59, 1.73], [-0.05, 4.89, 1.82], [1.09, 5.57, 4.01], [-1.2, 6.87, 4.02], [-3.44, 5.57, 4.02], [3.32, 6.86, 4.02], [-1.17, 1.64, 4.03], [-3.46, 2.94, 4.02], [-5.69, 1.65, 4.0], [1.07, 2.94, 4.02], [-6.82, 3.63, 6.27], [-0.06, 4.92, 6.29], [-2.3, 3.63, 6.29], [-4.58, 4.92, 6.28], [-4.58, 7.54, 6.29], [-2.33, 0.99, 6.31], [-0.06, 7.54, 6.27], [-6.84, 1.0, 6.25], [-5.76, 1.72, 8.47], [1.06, 2.98, 8.57], [-1.15, 1.68, 8.53], [-3.42, 2.98, 8.52], [-3.43, 5.61, 8.55], [3.31, 6.9, 8.54], [1.08, 5.6, 8.59], [-1.2, 6.89, 8.53], [-0.09, 7.58, 10.74], [-8.38, 1.97, 10.66], [-4.57, 7.51, 10.93], [-2.19, 1.13, 10.7], [-2.31, 3.68, 10.81], [-4.53, 4.97, 10.74], [-6.66, 3.71, 10.87], [-0.03, 4.98, 10.97], [-0.05, 5.15, 13.3], [-1.48, 2.58, 13.26], [1.48, 7.76, 13.22], [-3.0, 5.24, 13.22], [-4.55, 2.58, 13.15], [-1.62, 7.72, 13.2], [-6.11, 5.24, 13.19], [-7.55, 2.57, 13.28], [-4.57, 7.82, 13.35], [-1.55, 4.31, 13.94], [-3.04, 1.71, 13.86], [-0.06, 6.92, 13.85], [-4.56, 4.35, 13.8], [-6.06, 1.7, 13.87], [-3.09, 6.94, 13.99], [1.46, 4.28, 13.91], [-0.05, 1.68, 14.01], [2.98, 6.92, 13.91], [-0.06, 6.93, 15.76], [-1.56, 4.32, 15.81], [-3.05, 1.72, 15.78], [-3.07, 6.94, 15.84], [-4.56, 4.34, 15.74], [-6.07, 1.71, 15.75], [2.96, 6.93, 15.79], [1.45, 4.31, 15.79], [-0.05, 1.71, 15.86], [-1.56, 6.06, 16.45], [-3.07, 3.46, 16.43], [-4.57, 0.84, 16.4], [-4.58, 6.06, 16.44], [-6.07, 3.45, 16.39], [-7.58, 0.83, 16.38], [1.44, 6.06, 16.4], [-0.06, 3.46, 16.47], [-1.56, 0.84, 16.47], [-4.57, 0.85, 18.29], [-1.57, 6.06, 18.34], [-3.07, 3.47, 18.34], [-7.58, 0.85, 18.28], [-4.58, 6.07, 18.32], [-6.08, 3.46, 18.28], [-1.56, 0.85, 18.34], [1.43, 6.07, 18.29], [-0.07, 3.47, 18.35], [-1.57, 7.81, 18.94], [-3.09, 5.21, 19.0], [-4.58, 2.59, 18.94], [-4.57, 7.83, 18.95], [-6.09, 5.2, 18.9], [-7.59, 2.59, 18.93], [1.43, 7.82, 18.89], [-0.05, 5.21, 19.0], [-1.57, 2.58, 19.01], [8.98, 7.52, 1.74], [2.2, 0.97, 1.7], [4.48, 7.52, 1.7], [6.72, 0.95, 1.77], [6.73, 3.59, 1.83], [4.43, 4.9, 1.76], [2.23, 3.59, 1.73], [8.98, 4.89, 1.83], [10.12, 5.58, 4.04], [7.83, 6.86, 4.04], [5.6, 5.57, 4.02], [12.35, 6.86, 4.04], [7.87, 1.65, 4.04], [5.58, 2.94, 4.03], [3.35, 1.65, 4.01], [10.1, 2.95, 4.04], [2.21, 3.62, 6.28], [8.97, 4.91, 6.34], [6.72, 3.63, 6.31], [4.44, 4.92, 6.29], [4.44, 7.54, 6.26], [6.72, 1.0, 6.3], [8.97, 7.54, 6.32], [2.19, 0.99, 6.29], [3.31, 1.66, 8.5], [10.09, 2.95, 8.63], [7.87, 1.67, 8.6], [5.59, 2.97, 8.55], [5.6, 5.6, 8.6], [12.37, 6.88, 8.6], [10.12, 5.58, 8.64], [7.84, 6.8, 8.55], [9.45, 7.6, 11.13], [2.19, 1.01, 10.79], [4.64, 7.32, 10.82], [6.66, 1.04, 10.77], [6.6, 3.74, 11.04], [4.35, 4.85, 10.72], [2.21, 3.62, 10.79], [9.07, 4.87, 10.95], [8.96, 5.16, 13.32], [7.53, 2.6, 13.28], [10.49, 7.76, 13.36], [6.04, 5.08, 13.24], [4.44, 2.52, 13.14], [7.47, 7.8, 13.16], [2.92, 5.19, 13.21], [1.38, 2.54, 13.22], [4.49, 7.75, 13.24], [7.5, 4.29, 14.02], [5.99, 1.69, 13.84], [8.95, 6.92, 13.92], [4.46, 4.29, 13.82], [2.92, 1.66, 13.81], [5.99, 6.87, 13.85], [10.49, 4.32, 13.92], [8.98, 1.7, 14.0], [11.99, 6.92, 13.99], [8.96, 6.93, 15.8], [7.48, 4.31, 15.86], [5.98, 1.71, 15.76], [5.97, 6.91, 15.76], [4.46, 4.31, 15.75], [2.95, 1.69, 15.73], [11.98, 6.93, 15.86], [10.48, 4.32, 15.8], [8.99, 1.72, 15.86], [7.46, 6.06, 16.46], [5.96, 3.44, 16.43], [4.46, 0.84, 16.38], [4.47, 6.05, 16.41], [2.96, 3.43, 16.39], [1.47, 0.85, 16.46], [10.46, 6.06, 16.44], [8.98, 3.46, 16.49], [7.48, 0.84, 16.45], [4.46, 0.85, 18.27], [7.46, 6.06, 18.35], [5.96, 3.46, 18.34], [1.47, 0.86, 18.32], [4.46, 6.07, 18.3], [2.96, 3.45, 18.28], [7.48, 0.85, 18.33], [10.46, 6.06, 18.31], [8.97, 3.46, 18.37], [7.46, 7.81, 18.93], [5.94, 5.2, 19.0], [4.46, 2.58, 18.94], [4.46, 7.82, 18.93], [2.94, 5.2, 18.89], [1.44, 2.6, 18.94], [10.46, 7.81, 18.91], [8.97, 5.21, 19.0], [7.46, 2.58, 19.01], [-11.35, 6.2, 1.81], [-6.82, 6.21, 1.8], [-13.61, 2.28, 1.78], [-9.08, 2.28, 1.8], [-10.22, 4.26, 4.06], [-14.74, 4.25, 4.05], [-12.47, 0.34, 4.03], [-16.99, 0.34, 4.04], [-9.09, 2.32, 6.29], [-13.61, 2.31, 6.27], [-6.84, 6.23, 6.29], [-11.36, 6.22, 6.31], [-17.0, 0.35, 8.56], [-12.46, 0.37, 8.5], [-14.75, 4.27, 8.52], [-10.22, 4.29, 8.6], [-11.37, 6.26, 10.8], [-6.82, 6.23, 10.75], [-13.6, 2.32, 10.61], [-2.31, 6.2, 1.8], [2.21, 6.21, 1.8], [-4.57, 2.28, 1.78], [-0.04, 2.28, 1.81], [-1.18, 4.26, 4.06], [-5.7, 4.25, 4.04], [-3.44, 0.34, 4.05], [-7.95, 0.34, 4.03], [-0.06, 2.31, 6.29], [-4.57, 2.31, 6.29], [2.19, 6.23, 6.26], [-2.32, 6.23, 6.28], [-8.02, 0.4, 8.48], [-3.45, 0.34, 8.59], [-5.71, 4.28, 8.52], [-1.17, 4.3, 8.55], [-2.31, 6.27, 10.78], [2.24, 6.26, 10.76], [-4.58, 2.36, 10.63], [-0.04, 2.38, 10.81], [6.72, 6.2, 1.81], [11.24, 6.2, 1.81], [4.47, 2.28, 1.78], [8.99, 2.28, 1.81], [7.85, 4.26, 4.08], [3.34, 4.25, 4.04], [5.6, 0.34, 4.04], [1.08, 0.34, 4.04], [8.97, 2.32, 6.33], [4.46, 2.31, 6.28], [11.22, 6.23, 6.31], [6.71, 6.23, 6.32], [1.06, 0.36, 8.55], [5.6, 0.36, 8.52], [3.31, 4.29, 8.5], [7.84, 4.26, 8.68], [7.28, 8.1, 10.54], [11.34, 6.16, 10.77], [4.43, 2.34, 10.61], [9.01, 2.28, 10.92]]}, "run_times": ["search for forms and paths on the learned potential PET-MAD (431 atoms): 15,174 s on 60 vCPUs (Intel Xeon).", "r²SCAN relaxations of forms, paths and saddles in the DFT code, 63 runs (431 atoms): 185 to 9,051 s each on 16 vCPUs (AMD EPYC, AMD EPYC 9755, Intel Xeon, Intel Xeon 6975P-C, Intel Xeon Platinum 8124M, Intel Xeon Platinum 8375C, Intel Xeon Platinum 8488C).", "search for forms and paths on the learned potential PET-MAD, 10 runs (431 atoms): 400 to 2,759 s each on 32 vCPUs (AMD EPYC, Intel Xeon).", "r²SCAN single point, with a search for lower electronic states, in the DFT code, 19 runs (431 to 432 atoms): 69 to 205 s each on one H100.", "PBEsol stresses of the perfect crystal, for its lattice, in the DFT code (3 atoms): 20 s on 16 vCPUs (AMD EPYC).", "PBEsol single point, with a search for lower electronic states, in the DFT code, 6 runs (431 to 432 atoms): 27 to 46 s each on one H100.", "RPBE stresses of the perfect crystal, for its lattice, in the DFT code (3 atoms): 19 s on 16 vCPUs (AMD EPYC).", "RPBE single point, with a search for lower electronic states, in the DFT code, 6 runs (431 to 432 atoms): 32 to 50 s each on one H100.", "search for forms and paths on the learned potential PET-MAD, 8 runs (80 atoms): 4 to 2,717 s each on 8 vCPUs (AMD EPYC, Intel Xeon).", "r²SCAN relaxations of forms, paths and saddles in the DFT code, 11 runs (80 atoms): 138 to 987 s each on 8 vCPUs (AMD EPYC).", "r²SCAN single point, with a search for lower electronic states, in the DFT code, 11 runs (80 to 81 atoms): 213 to 501 s each on 8 vCPUs (AMD EPYC).", "PBEsol single point, with a search for lower electronic states, in the DFT code, 5 runs (80 to 81 atoms): 78 to 163 s each on 8 vCPUs (AMD EPYC, Intel Xeon).", "RPBE single point, with a search for lower electronic states, in the DFT code, 5 runs (80 to 81 atoms): 91 to 194 s each on 8 vCPUs (AMD EPYC).", "r²SCAN relaxation (80 atoms): 47 s on 8 vCPUs (AMD EPYC).", "rev-vdW-DF2 stresses of the perfect crystal, for its lattice, in the DFT code (3 atoms): 36 s on 16 vCPUs (Intel Xeon).", "rev-vdW-DF2 single point, with a search for lower electronic states, in the DFT code, 2 runs (80 to 81 atoms): 110 to 112 s each on 8 vCPUs (AMD EPYC).", "r²SCAN relaxation (431 atoms): 21 s on one H100.", "rev-vdW-DF2 single point, with a search for lower electronic states, in the DFT code, 2 runs (431 to 432 atoms): 30 to 34 s each on one H100."]}